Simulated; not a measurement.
{"series": "Wet etching by OH⁻, with 3 further water molecules: Si–OH, with OH or OSiH₃ on the centre", "what_changes": "the number of OSiH₃ groups on the centre", "about": "These values are gathered from the members' own records, and the series may have further members that aren't given here. A pair of members is compared in the methods that have both. The methods disagree on it if two put it in opposite orders, each by more than any stated margin, and it's otherwise too close to tell if one is within that margin. Signs are counted likewise. A percentage is null where the mean size is within the margin. Agreement between methods doesn't show that they're right.", "quantities": [{"quantity": "the free-energy barrier at 25 °C, in kJ/mol, as the largest rise from the separate reactants, their complex or an intermediate", "methods_and_checks": ["Each cluster is a free molecule, whose name gives the bond that breaks after a dash, or as atoms 1 and 2 of its SMILES, and one step's rate isn't a film's etch rate. The functionals' values are def2-TZVPD single points by PySCF 2.15.1, in SMD water unless another continuum is named, on B3LYP-D4's structures, which a learned potential proposed, and with B3LYP-D4's vibrations. Any CCSD(T) is Psi4 1.11's DLPNO, with MP2's correction to the basis limit and ωB97M-V's solvation. The separate reactants are the cluster alone, and the etchant with its waters, each at 1 mol/L but for water, which is pure. Every method's barrier is along the path whose top is the lowest found by ωB97M-V, though it may start from a minimum beside that path, and every method's highest free energy is on that same path, which needn't be the lowest by the other methods. These calculations missed their check against measurements. ωB97M-V's barriers are 13 kJ/mol (17%) off on average for molecules in water, and order 49 of 53 clearly different pairs rightly, but its differences are about as far off as the measured ones are large. Against films' etch rates it's 27 kJ/mol (30%) off for Si, Ge and their compounds, and 44 (54%) too low for metals' oxides. It orders only 24 of 35 clear pairs of films rightly, and wrongly makes nitride faster than silica in dilute HF, and Ge slower than Si in H₂O₂.", "Water's own path also runs in such a bath, so a barrier above water's doesn't mean that this etchant slows the step."], "members": [{"member": "Si(OH)₃–OH", "note": "Associative.", "ωB97M-V": 49.4, "PBE0-D3(BJ)": 54.1, "r²SCAN-D4": 51.3, "LC-ωPBE-D3(BJ)": 49.8, "CCSD(T)": 51.5}, {"member": "Si(OSiH₃)(OH)₂–OH", "note": "Associative.", "ωB97M-V": 53.9, "PBE0-D3(BJ)": 62.3, "r²SCAN-D4": 56.4, "LC-ωPBE-D3(BJ)": 58.3, "CCSD(T)": 56.7, "ωB97M-V in C-PCM": 50.7}, {"member": "Si(OSiH₃)₂(OH)–OH", "note": "Associative.", "ωB97M-V": 56.0, "PBE0-D3(BJ)": 64.4, "r²SCAN-D4": 58.4, "LC-ωPBE-D3(BJ)": 59.3, "ωB97M-V in C-PCM": 53.4}, {"member": "Si(OSiH₃)₃–OH", "note": "Associative.", "ωB97M-V": 71.4, "PBE0-D3(BJ)": 75.0, "r²SCAN-D4": 67.8, "LC-ωPBE-D3(BJ)": 73.2, "ωB97M-V in C-PCM": 62.9}]}, {"quantity": "the path's highest free energy above the separate reactants at 25 °C, in kJ/mol", "methods_and_checks": ["Each cluster is a free molecule, whose name gives the bond that breaks after a dash, or as atoms 1 and 2 of its SMILES, and one step's rate isn't a film's etch rate. The functionals' values are def2-TZVPD single points by PySCF 2.15.1, in SMD water unless another continuum is named, on B3LYP-D4's structures, which a learned potential proposed, and with B3LYP-D4's vibrations. Any CCSD(T) is Psi4 1.11's DLPNO, with MP2's correction to the basis limit and ωB97M-V's solvation. The separate reactants are the cluster alone, and the etchant with its waters, each at 1 mol/L but for water, which is pure. Every method's barrier is along the path whose top is the lowest found by ωB97M-V, though it may start from a minimum beside that path, and every method's highest free energy is on that same path, which needn't be the lowest by the other methods. These calculations missed their check against measurements. ωB97M-V's barriers are 13 kJ/mol (17%) off on average for molecules in water, and order 49 of 53 clearly different pairs rightly, but its differences are about as far off as the measured ones are large. Against films' etch rates it's 27 kJ/mol (30%) off for Si, Ge and their compounds, and 44 (54%) too low for metals' oxides. It orders only 24 of 35 clear pairs of films rightly, and wrongly makes nitride faster than silica in dilute HF, and Ge slower than Si in H₂O₂.", "Water's own path also runs in such a bath, so a barrier above water's doesn't mean that this etchant slows the step."], "members": [{"member": "Si(OH)₃–OH", "ωB97M-V": 40.3, "PBE0-D3(BJ)": 45.2, "CCSD(T)": 43.3, "ωB97M-V in C-PCM": 36.1}, {"member": "Si(OSiH₃)(OH)₂–OH", "ωB97M-V": 37.9, "LC-ωPBE-D3(BJ)": 46.5, "CCSD(T)": 42.3, "ωB97M-V in C-PCM": 32.2}, {"member": "Si(OSiH₃)₂(OH)–OH", "ωB97M-V": 41.7, "PBE0-D3(BJ)": 48.0, "LC-ωPBE-D3(BJ)": 50.7, "ωB97M-V in C-PCM": 37.0}, {"member": "Si(OSiH₃)₃–OH", "PBE0-D3(BJ)": 52.1, "r²SCAN-D4": 42.1, "LC-ωPBE-D3(BJ)": 54.6, "ωB97M-V in C-PCM": 41.1}]}]}